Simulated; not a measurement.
{"series": "Reactions at a model of boron's hydroxyl (silica, as B(OH)(OSiH3)2), at its H–OB(OSiH3)2: addition", "what_changes": "the molecule", "about": "These values are gathered from the members' own records, and the series may have further members that aren't given here. A pair of members is compared in the methods that have both. The methods disagree on it if two put it in opposite orders, each by more than any stated margin, and it's otherwise too close to tell if one is within that margin. Signs are counted likewise. A percentage is null where the mean size is within the margin. Agreement between methods doesn't show that they're right.", "quantities": [{"quantity": "the reaction's enthalpy at 298 K, in kJ/mol", "methods_and_checks": ["Single points in def2-TZVPD in PySCF, on ωB97X-D3(BJ) structures (or in a few cases ωB97X-V's) that the learned potential OrbMol-v2 proposed, with harmonic thermal terms. Each is one reaction of free molecules in the gas, which was listed by rule, and the pair may react faster in another way. Against measurements on small molecules, ωB97M-V missed three of our five marks. Its reaction enthalpies are off by 7 kJ/mol on average (8%) in 27 cases with no transition metal, which passed, and by 20 (24%) in 14 with one, which missed. Its 16 rates of abstraction are off threefold on average, which passed. Its 12 other rates are off twentyfold, and their changes between like cases by 106%, which missed. The worst are its only two of transition metals: Ti(NMe2)4 with NH3 is ten million times too slow, for no known reason, and Fe(CO)4 with H2, which changes spin, 20,000 times too fast. Its 20 activation energies are off by 7 kJ/mol (42%), which missed. In that order CCSD(T), which lacks that Ti case, is off by 6%, 16%, elevenfold, eightfold and 21%. Four more cases have no calculated rate. Nearly all the rates are of silanes and germanes, and none is of Mo, W, Ru, Rh or Ir, nor of an exchange between centres, a silylation, an addition to an oxo or a transfer of O. The second reactant is a small molecule that stands for one site of a surface, and its other groups only cap the bonds that would go on into the solid. It's free in the gas, so it lacks the solid's stiffness, crowding and neighbouring sites, and a cap that bends round and binds can set a value or a trend. Each molecule is taken as a monomer, though some dimerise, as many of Al's do. No site's model was checked against a measurement on a surface. So a small difference between two sites may be chance."], "members": [{"member": "MoO2Br2 + B(OH)(OSiH3)2 → MoO(OB(OSiH3)2)(OH)Br2", "note": "Its own record has doubts.", "ωB97M-V": 0.7, "PW6B95-D3(BJ)": -5.7, "PBE0-D3(BJ)": -3.1, "r²SCAN-D4": -6.3}, {"member": "MoOCl4 + B(OH)(OSiH3)2 → Mo(OB(OSiH3)2)(OH)Cl4", "ωB97M-V": 66.6, "PW6B95-D3(BJ)": 55.8, "PBE0-D3(BJ)": 57.0, "r²SCAN-D4": 44.8}, {"member": "MoOF4 + B(OH)(OSiH3)2 → Mo(OB(OSiH3)2)(OH)F4", "ωB97M-V": 39.1, "PW6B95-D3(BJ)": 31.6, "PBE0-D3(BJ)": 28.2, "r²SCAN-D4": 10.6}, {"member": "RuO4 + B(OH)(OSiH3)2 → RuO3(OB(OSiH3)2)(OH)", "note": "Its own record has doubts.", "ωB97M-V": 112.9, "PW6B95-D3(BJ)": 110.7, "PBE0-D3(BJ)": 110.3, "r²SCAN-D4": 95.4}], "agreement": {"margin": 4.0, "all methods": {"on_each_member's_sign": {"agree": 3, "disagree": 0, "too_close_to_tell": 1}, "on_each_pair's_order": {"agree": 6, "disagree": 0}}, "PW6B95-D3(BJ) against ωB97M-V": {"on_each_member's_sign": {"agree": 3, "disagree": 0, "too_close_to_tell": 1}, "on_each_pair's_order": {"agree": 6, "disagree": 0}, "mean_difference": -6.72, "mean_absolute_difference_as_percent_of_the_mean_size": 12.3, "mean_absolute_difference_in_changes_between_members_as_percent_of_their_mean_size": 7.4}, "PBE0-D3(BJ) against ωB97M-V": {"on_each_member's_sign": {"agree": 3, "disagree": 0, "too_close_to_tell": 1}, "on_each_pair's_order": {"agree": 6, "disagree": 0}, "mean_difference": -6.73, "mean_absolute_difference_as_percent_of_the_mean_size": 12.3, "mean_absolute_difference_in_changes_between_members_as_percent_of_their_mean_size": 8.4}, "r²SCAN-D4 against ωB97M-V": {"on_each_member's_sign": {"agree": 3, "disagree": 0, "too_close_to_tell": 1}, "on_each_pair's_order": {"agree": 6, "disagree": 0}, "mean_difference": -18.7, "mean_absolute_difference_as_percent_of_the_mean_size": 34.1, "mean_absolute_difference_in_changes_between_members_as_percent_of_their_mean_size": 18.9}}}, {"quantity": "the enthalpy of the fastest path's highest saddle over the free reactants at 298 K, in kJ/mol", "methods_and_checks": ["Single points in def2-TZVPD in PySCF, on ωB97X-D3(BJ) structures (or in a few cases ωB97X-V's) that the learned potential OrbMol-v2 proposed, with harmonic thermal terms. Each is one reaction of free molecules in the gas, which was listed by rule, and the pair may react faster in another way. Against measurements on small molecules, ωB97M-V missed three of our five marks. Its reaction enthalpies are off by 7 kJ/mol on average (8%) in 27 cases with no transition metal, which passed, and by 20 (24%) in 14 with one, which missed. Its 16 rates of abstraction are off threefold on average, which passed. Its 12 other rates are off twentyfold, and their changes between like cases by 106%, which missed. The worst are its only two of transition metals: Ti(NMe2)4 with NH3 is ten million times too slow, for no known reason, and Fe(CO)4 with H2, which changes spin, 20,000 times too fast. Its 20 activation energies are off by 7 kJ/mol (42%), which missed. In that order CCSD(T), which lacks that Ti case, is off by 6%, 16%, elevenfold, eightfold and 21%. Four more cases have no calculated rate. Nearly all the rates are of silanes and germanes, and none is of Mo, W, Ru, Rh or Ir, nor of an exchange between centres, a silylation, an addition to an oxo or a transfer of O. The second reactant is a small molecule that stands for one site of a surface, and its other groups only cap the bonds that would go on into the solid. It's free in the gas, so it lacks the solid's stiffness, crowding and neighbouring sites, and a cap that bends round and binds can set a value or a trend. Each molecule is taken as a monomer, though some dimerise, as many of Al's do. No site's model was checked against a measurement on a surface. So a small difference between two sites may be chance."], "members": [{"member": "MoO2Br2 + B(OH)(OSiH3)2 → MoO(OB(OSiH3)2)(OH)Br2", "note": "Its own record has doubts.", "ωB97M-V": 84.7, "PW6B95-D3(BJ)": 81.9, "PBE0-D3(BJ)": 76.9, "r²SCAN-D4": 69.8}, {"member": "MoOCl4 + B(OH)(OSiH3)2 → Mo(OB(OSiH3)2)(OH)Cl4", "ωB97M-V": 124.7, "PW6B95-D3(BJ)": 112.3, "PBE0-D3(BJ)": 108.6, "r²SCAN-D4": 93.0}, {"member": "MoOF4 + B(OH)(OSiH3)2 → Mo(OB(OSiH3)2)(OH)F4", "ωB97M-V": 113.2, "PW6B95-D3(BJ)": 105.8, "PBE0-D3(BJ)": 102.7, "r²SCAN-D4": 84.7}, {"member": "RuO4 + B(OH)(OSiH3)2 → RuO3(OB(OSiH3)2)(OH)", "note": "Its own record has doubts.", "ωB97M-V": 125.6, "PW6B95-D3(BJ)": 123.8, "PBE0-D3(BJ)": 118.0, "r²SCAN-D4": 102.8}], "agreement": {"margin": 4.0, "all methods": {"on_each_member's_sign": {"agree": 4, "disagree": 0}, "on_each_pair's_order": {"agree": 5, "disagree": 0, "too_close_to_tell": 1}}, "PW6B95-D3(BJ) against ωB97M-V": {"on_each_member's_sign": {"agree": 4, "disagree": 0}, "on_each_pair's_order": {"agree": 5, "disagree": 0, "too_close_to_tell": 1}, "mean_difference": -6.1, "mean_absolute_difference_as_percent_of_the_mean_size": 5.4, "mean_absolute_difference_in_changes_between_members_as_percent_of_their_mean_size": 27.1}, "PBE0-D3(BJ) against ωB97M-V": {"on_each_member's_sign": {"agree": 4, "disagree": 0}, "on_each_pair's_order": {"agree": 5, "disagree": 0, "too_close_to_tell": 1}, "mean_difference": -10.5, "mean_absolute_difference_as_percent_of_the_mean_size": 9.4, "mean_absolute_difference_in_changes_between_members_as_percent_of_their_mean_size": 21.0}, "r²SCAN-D4 against ωB97M-V": {"on_each_member's_sign": {"agree": 4, "disagree": 0}, "on_each_pair's_order": {"agree": 5, "disagree": 0, "too_close_to_tell": 1}, "mean_difference": -24.5, "mean_absolute_difference_as_percent_of_the_mean_size": 21.8, "mean_absolute_difference_in_changes_between_members_as_percent_of_their_mean_size": 41.8}}}]}